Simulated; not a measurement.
{"material": "I4₁/amd Mo₂N(101) on Fm-3m Mg₂Ge(110)", "family": "metals on semiconductors and insulators", "design": {"substrate": "Mg2Ge", "film": "Mo2N", "fit": 1}, "method": "One abrupt interface between two stoichiometric slabs in vacuum, at 0 K, with the film strained to the substrate. Indices are on the axes of each space group's standard setting. Each crystal was relaxed beforehand in r²SCAN+rVV10 in VASP. The learned potential PET-MAD ranked its faces and endings, and with D3 chose the arrangement, and but for magnetic metals and some other magnets set the film's thinning and inner displacements and each slab's far face, which DFT holds as they are. r²SCAN+rVV10 in our DFT code (PAW, 480 eV, dipole correction) relaxed up to 6 Å on each side of the interface, and the same atoms of each slab alone, for up to three pairs of endings. The values are those of the pair with the highest work of separation less the cost of its two cuts, which is the potential's less what the bare slabs gain in DFT. Band edges are those of the unstrained bulk crystals in HSE06, plus any spin–orbit shift from r²SCAN in VASP, lined up by the atoms' potentials in each slab's middle, and followed to the interface along any field there.", "check_against_measurements": {"summary": "The barriers were compared with published measurements on 249 pairs, whatever face was measured and with a pair's two barriers related by its measured gap, and were 0.45 eV off for electrons and 0.53 for holes (root mean square), with the largest misses on wide gaps. Their differences between two substrates under one metal beat predicting none, though for electrons only narrowly without the gaps of over 5 eV, but those between two metals on one substrate didn't: they were 0.44 eV off against 0.38, though 70% of those measured at 0.2 eV or more had the right sign. The works were compared with those of 62 pairs, mostly from liquid drops on ceramics or glass and then raised by 28% (the median by which the solid metals' calculated surface energies exceed their liquids' measured surface tensions), and were 0.76 J/m² too high on average, most of all on nitrides, SiC and diamond, and their differences were worse than predicting none (1.04 against 0.54 J/m²). The dipole is unchecked. Where two metals' barriers were calculated to differ by 0.65 eV or more, the measured difference was typically a third of that, so a ranking of metals is the calculation's, and may not hold in real contacts. The 25 electron barriers that were calculated at 0.6 eV or less, with 1.5 eV or more for holes, were 0.5 eV too low on average. About a fifth of the library was added after this comparison: most of its magnets, ordered alloys and semimetals, every crystal of over 24 atoms, and those with Pr, Nd or a noble gas. Eleven electron barriers with those metals, seven of them Cr's, were then 0.77 eV off, or 0.43 without Cr on BN, which was 2.2 eV too low. Three more were stopped unfinished.", "properties": {"electron barrier": {"bar": "missed, with an error in a change of substrate of 0.63 eV, against a bar of 0.40 and 1.31 for predicting no change", "least_change_taken_as_resolved": "0.65 eV"}, "hole barrier": {"bar": "missed, with an error in a change of substrate of 0.80 eV, against a bar of 0.40 and 1.71 for predicting no change", "least_change_taken_as_resolved": "0.8 eV"}}, "failed": {"a barrier's change between two metals on one substrate": "an error of 0.44 eV, against a bar of 0.40 and 0.38 for predicting no change", "work of separation": "an error in a change of 1.04 J/m², against a bar of 0.45 and 0.54 for predicting no change"}}, "known_limit": "Against measurements of liquid metals on crystals with a gap, this method's works of separation did worse than predicting no change. They are those of ideal, clean faces, and can be many times the measured ones, above all on diamond, SiC and nitrides. Our DFT code often warns that a k-mesh, which is shifted off Γ, lacks the crystal's symmetry. For 107 bulk crystals with that warning, the HSE06 gaps were within 0.1 eV of VASP's. Its effect on the slabs is untested.", "warnings": ["Nothing tests how far the two crystals would react in time, or whether this interface could be grown. Other faces, endings or oxygen contents can give very different values."], "caution": "Some of these results are doubtful; see the notes after them.", "substrate": {"formula": "Mg2Ge", "space_group": "Fm-3m", "lattice_lengths_A": [6.343, 6.343, 6.343], "face": "(110)", "cells_in_the_ending": 1, "outer_planes_before_relaxing": "Mg₂Ge, Mg₂Ge at 2.2 Å", "on_the_relaxed_bare_face": "each element's outermost atom lies at a depth of 0.0 Å for Ge and 0.1 Å for Mg", "hse06_gap_eV": 0.42, "r2scan_rvv10_gap_without_spin_orbit_coupling_eV": 0.39, "spin_orbit_coupling_included": true, "bare_ionisation_energy_eV": 4.14, "bare_electron_affinity_eV": 3.71}, "film": {"formula": "Mo2N", "space_group": "I4_1/amd", "lattice_lengths_A": [4.255, 4.255, 7.913], "face": "(101)", "cells_in_the_ending": 1, "outer_planes_before_relaxing": "Mo, Mo at 0.8 Å, MoN at 1.8 Å, MoN at 2.8 Å", "on_the_relaxed_bare_face": "each element's outermost atom lies at a depth of 0.0 Å for Mo and 1.2 Å for N", "note": "The lattice lengths are the unstrained crystal's, and the bare levels the strained film's.", "bare_work_function_eV": 3.63}, "fit": "3 cells of Mo₂N(101) on 2 of Mg₂Ge(110), with [13-1] along [1-1-2], in 56.9 Å² and 132 atoms; the film is strained by −0.2% and −0.6% in the plane and +0.9% along its normal", "values": {"electron_barrier_eV": 0.34, "hole_barrier_eV": 0.08, "work_of_separation_J_per_m2": 3.03, "shortest_distance_across_A": 2.42, "interface_dipole_eV": -0.42}, "standard_errors": {"electron_barrier_eV": 0.2, "hole_barrier_eV": 0.2, "interface_dipole_eV": 0.2}, "definitions": {"electron_barrier_eV": "The substrate's conduction edge less the Fermi level.", "hole_barrier_eV": "The Fermi level less the substrate's valence edge.", "work_of_separation_J_per_m2": "The energy to part the interface into two relaxed slabs, with the film still strained.", "shortest_distance_across_A": "The shortest distance between an atom of the substrate and one of the film.", "interface_dipole_eV": "How far joining raises the film's levels against the substrate's, from where a common vacuum level puts them.", "standard_errors": "Rough allowances for tied endings, a field in a slab, charge in r²SCAN's bands or a semimetal's gap on the k-mesh. They aren't statistical, and leave out the method's own error."}, "search": ["the learned potential PET-MAD, with D3's dispersion, relaxed 30 placings of 3 pairs of endings, and has a work of separation of 3.17 J/m² for this one", "Mg₂Ge ends, before relaxing and in one cell of its face, in Mg₂Ge, Mg₂Ge at 2.2 Å", "Mo₂N ends, before relaxing and in one cell of its face, in Mo, Mo at 0.8 Å, MoN at 1.8 Å, MoN at 2.8 Å"], "other_endings": ["in the same DFT with Mo₂N ending in MoN, Mo at 1.0 Å, Mo at 1.8 Å, MoN at 2.8 Å, which ranks 0.65 J/m² behind: electron barrier 0.26 eV, hole barrier 0.16 eV, dipole −0.04 eV and work of separation 2.13 J/m², with a bare work function of 3.94 eV for Mo₂N and N–Ge nearest across (its joined cell's furthest atom, of Mg, moved 0.89 Å)", "in the same DFT with Mo₂N ending in MoN, MoN at 1.0 Å, Mo at 2.0 Å, Mo at 2.8 Å, which ranks 1.10 J/m² behind: electron barrier 0.26 eV, hole barrier 0.16 eV, dipole −0.01 eV and work of separation 1.89 J/m², with a bare work function of 3.96 eV for Mo₂N and N–Ge nearest across (its joined cell's furthest atom, of Mg, moved 0.73 Å)"], "bonding": "shortest distance across 2.42 Å (Mo–Ge, the film's atom first); contacts within 1.17 times their covalent radii and 0.7 Å of both atoms' shortest: Mo–Ge 7.0 per nm² at 2.42–2.68 Å, Mo–Mg 31.6 per nm² at 2.80–3.28 Å", "structure": {"cell_A": [[4.485, 6.342, 0.0], [-4.485, 6.342, 0.0], [0.0, 0.0, 50.4]], "symbols": "Mg Mg Ge Mg Mg Ge Mg Mg Ge Mg Mg Ge Mg Mg Ge Mg Mg Ge Mg Mg Ge Mg Mg Ge Mg Mg Ge Mg Mg Ge Mg Mg Ge Mg Mg Ge Mg Mg Ge Mg Mg Ge Mg Mg Ge Mg Mg Ge Mg Mg Ge Mg Mg Ge Mg Mg Ge Mg Mg Ge Mo N N Mo Mo Mo Mo N N Mo Mo Mo Mo N N Mo Mo Mo Mo N N Mo Mo Mo Mo N N Mo Mo Mo Mo N N Mo Mo Mo Mo N N Mo Mo Mo Mo N N Mo Mo Mo Mo N N Mo Mo Mo Mo N N Mo Mo Mo Mo N N Mo Mo Mo Mo N N Mo Mo Mo", "substrate_atoms": 60, "positions_from_the_learned_potential_A": [[0.0, 4.63, 7.31], [0.0, 1.71, 7.31], [-2.24, 9.51, 7.22], [-2.24, 7.95, 9.47], [2.24, 4.73, 9.46], [0.0, 0.0, 9.43], [0.0, 4.76, 11.73], [-0.0, 1.59, 11.73], [2.24, 3.17, 11.73], [-2.24, 7.93, 13.97], [2.24, 4.76, 13.97], [0.0, 0.0, 13.97], [-0.0, 4.76, 16.22], [-0.0, 1.59, 16.22], [2.24, 3.17, 16.22], [-2.24, 7.93, 18.46], [2.24, 4.76, 18.46], [-0.0, 0.0, 18.46], [-0.0, 4.76, 20.7], [-0.0, 1.59, 20.7], [2.24, 3.17, 20.7], [-2.19, 7.92, 22.97], [2.18, 4.74, 22.95], [4.47, 6.34, 22.84], [0.09, 4.75, 25.45], [-0.03, 1.69, 24.92], [-2.23, 9.48, 25.21], [-2.5, 7.89, 27.4], [2.7, 4.35, 28.01], [4.26, 6.34, 26.86], [0.0, 10.97, 7.31], [0.0, 8.06, 7.31], [-2.24, 3.17, 7.22], [2.24, 7.95, 9.47], [-2.24, 4.73, 9.46], [0.0, 6.34, 9.43], [0.0, 11.1, 11.73], [0.0, 7.93, 11.73], [2.24, 9.51, 11.73], [2.24, 7.93, 13.97], [-2.24, 4.76, 13.97], [-0.0, 6.34, 13.97], [0.0, 11.1, 16.22], [0.0, 7.93, 16.22], [2.24, 9.51, 16.22], [2.24, 7.93, 18.46], [-2.24, 4.76, 18.46], [-0.0, 6.34, 18.46], [0.0, 11.1, 20.7], [0.0, 7.93, 20.7], [2.24, 9.51, 20.7], [2.18, 7.94, 22.95], [-2.18, 4.77, 22.97], [0.01, 6.34, 23.04], [-0.03, 10.99, 24.92], [0.09, 7.93, 25.45], [-2.23, 3.2, 25.21], [2.7, 8.33, 28.01], [-2.5, 4.79, 27.41], [-0.01, 6.34, 27.69], [-1.0, 2.1, 42.96], [-0.99, 4.21, 43.18], [1.64, 8.45, 42.32], [-2.76, 4.22, 42.14], [-0.08, 4.22, 41.3], [2.77, 8.45, 40.43], [1.13, 2.11, 39.51], [0.94, 4.22, 39.37], [-0.73, 2.11, 38.56], [-0.92, 4.22, 38.38], [1.95, 8.46, 37.51], [0.23, 2.08, 36.63], [-1.39, 4.21, 35.75], [2.91, 8.44, 35.59], [1.27, 2.11, 34.77], [1.09, 4.22, 34.6], [-0.6, 2.12, 33.74], [-2.23, 4.21, 32.88], [0.56, 4.24, 32.05], [0.43, 2.11, 31.89], [-1.2, 4.25, 30.94], [-1.44, 2.09, 30.96], [1.37, 2.2, 30.06], [-0.12, 4.22, 29.25], [-1.0, 10.56, 42.96], [3.49, 6.33, 43.18], [1.64, 4.22, 42.32], [1.72, 6.33, 42.14], [4.41, 6.33, 41.3], [2.77, 4.22, 40.43], [1.13, 10.56, 39.51], [-3.55, 6.33, 39.37], [-0.73, 10.56, 38.56], [3.57, 6.34, 38.38], [1.95, 4.23, 37.51], [0.23, 10.54, 36.63], [3.09, 6.32, 35.75], [2.91, 4.21, 35.59], [1.27, 10.57, 34.77], [-3.39, 6.34, 34.6], [-0.6, 10.56, 33.74], [2.2, 6.33, 32.85], [-3.92, 6.34, 32.08], [0.43, 10.56, 31.89], [3.27, 6.34, 30.92], [-1.44, 10.59, 30.96], [1.37, 10.47, 30.06], [-4.43, 6.34, 29.28], [-1.0, 6.33, 42.96], [-0.99, 8.44, 43.18], [-2.84, 6.34, 42.32], [-2.76, 8.45, 42.14], [-0.08, 8.45, 41.3], [-1.71, 6.33, 40.43], [1.13, 6.33, 39.51], [0.94, 8.45, 39.37], [-0.73, 6.34, 38.56], [-0.92, 8.45, 38.38], [-2.54, 6.35, 37.51], [0.23, 6.31, 36.63], [-1.39, 8.44, 35.75], [-1.57, 6.33, 35.59], [1.27, 6.34, 34.77], [1.09, 8.45, 34.6], [-0.57, 6.34, 33.73], [-2.23, 8.45, 32.88], [0.56, 8.43, 32.05], [0.39, 6.34, 31.8], [-1.2, 8.44, 30.94], [-1.51, 6.34, 30.82], [1.35, 6.34, 29.99], [-0.13, 8.46, 29.25]], "relaxed_positions_A": [[0.0, 4.63, 7.31], [0.0, 1.71, 7.31], [-2.24, 9.51, 7.22], [-2.24, 7.95, 9.47], [2.24, 4.73, 9.46], [0.0, 0.0, 9.43], [0.0, 4.76, 11.73], [0.0, 1.59, 11.73], [2.24, 3.17, 11.73], [-2.24, 7.93, 13.97], [2.24, 4.76, 13.97], [0.0, 0.0, 13.97], [0.0, 4.76, 16.22], [0.0, 1.59, 16.22], [2.24, 3.17, 16.22], [-2.24, 7.93, 18.46], [2.24, 4.76, 18.46], [0.0, 0.0, 18.46], [0.0, 4.76, 20.7], [0.0, 1.59, 20.7], [2.24, 3.17, 20.7], [-2.18, 7.91, 22.97], [2.18, 4.74, 22.94], [4.47, 6.34, 22.85], [0.08, 4.77, 25.44], [-0.04, 1.68, 24.94], [-2.23, 9.46, 25.24], [-2.53, 7.88, 27.46], [2.63, 4.34, 28.01], [4.22, 6.34, 26.89], [0.0, 10.97, 7.31], [0.0, 8.06, 7.31], [-2.24, 3.17, 7.22], [2.24, 7.95, 9.47], [-2.24, 4.73, 9.46], [0.0, 6.34, 9.43], [0.0, 11.1, 11.73], [0.0, 7.93, 11.73], [2.24, 9.51, 11.73], [2.24, 7.93, 13.97], [-2.24, 4.76, 13.97], [0.0, 6.34, 13.97], [0.0, 11.1, 16.22], [0.0, 7.93, 16.22], [2.24, 9.51, 16.22], [2.24, 7.93, 18.46], [-2.24, 4.76, 18.46], [0.0, 6.34, 18.46], [0.0, 11.1, 20.7], [0.0, 7.93, 20.7], [2.24, 9.51, 20.7], [2.18, 7.94, 22.94], [-2.18, 4.77, 22.97], [0.02, 6.34, 23.03], [-0.04, 11.0, 24.93], [0.08, 7.92, 25.44], [-2.23, 3.22, 25.24], [2.63, 8.34, 28.01], [-2.53, 4.8, 27.46], [0.01, 6.34, 27.76], [-1.02, 2.11, 43.04], [-1.02, 4.22, 43.26], [1.62, 8.45, 42.4], [-2.79, 4.22, 42.22], [-0.11, 4.22, 41.38], [2.74, 8.45, 40.51], [1.11, 2.11, 39.59], [0.91, 4.22, 39.44], [-0.76, 2.11, 38.64], [-0.95, 4.23, 38.46], [1.92, 8.47, 37.58], [0.2, 2.09, 36.71], [-1.42, 4.21, 35.83], [2.89, 8.45, 35.67], [1.24, 2.12, 34.85], [1.07, 4.23, 34.68], [-0.62, 2.13, 33.8], [-2.22, 4.24, 32.97], [0.57, 4.22, 32.07], [0.44, 2.11, 31.96], [-1.23, 4.23, 31.02], [-1.42, 2.08, 30.96], [1.36, 2.18, 30.12], [-0.15, 4.23, 29.33], [-1.02, 10.56, 43.04], [3.46, 6.33, 43.26], [1.62, 4.23, 42.4], [1.7, 6.34, 42.22], [4.38, 6.34, 41.38], [2.74, 4.22, 40.51], [1.11, 10.57, 39.59], [-3.57, 6.34, 39.44], [-0.76, 10.57, 38.64], [3.54, 6.34, 38.46], [1.92, 4.24, 37.58], [0.2, 10.54, 36.71], [3.06, 6.33, 35.83], [2.89, 4.22, 35.67], [1.24, 10.57, 34.85], [-3.42, 6.34, 34.68], [-0.62, 10.56, 33.8], [2.2, 6.34, 32.95], [-3.93, 6.34, 32.1], [0.44, 10.57, 31.96], [3.23, 6.34, 31.02], [-1.42, 10.6, 30.96], [1.36, 10.5, 30.11], [-4.5, 6.34, 29.3], [-1.02, 6.34, 43.04], [-1.02, 8.45, 43.26], [-2.87, 6.34, 42.4], [-2.79, 8.45, 42.22], [-0.11, 8.45, 41.38], [-1.74, 6.34, 40.51], [1.11, 6.34, 39.59], [0.91, 8.45, 39.44], [-0.76, 6.34, 38.64], [-0.95, 8.46, 38.46], [-2.56, 6.35, 37.58], [0.2, 6.32, 36.71], [-1.42, 8.44, 35.83], [-1.6, 6.33, 35.67], [1.24, 6.34, 34.85], [1.07, 8.46, 34.68], [-0.61, 6.34, 33.79], [-2.22, 8.44, 32.97], [0.57, 8.46, 32.07], [0.37, 6.34, 31.87], [-1.23, 8.45, 31.03], [-1.49, 6.34, 30.87], [1.36, 6.34, 30.08], [-0.15, 8.45, 29.33]], "largest_force_eV_per_A": 0.039}, "notes_on_the_results": {"warnings": ["The Fermi level has reached r²SCAN's own valence band, whose carriers hold it back, so the barriers are less sure. The edges are read just behind the relaxed atoms."]}, "run_times": ["structure search with the learned potential PET-MAD and D3 (132 atoms): 303 s on 16 vCPUs (AMD EPYC).", "r²SCAN+rVV10 potentials and edges of a bulk crystal in our DFT code (3 atoms): 4 s on 16 vCPUs (AMD EPYC).", "HSE06 band edges of a bulk crystal in our DFT code (3 atoms): 9 s on 16 vCPUs (AMD EPYC).", "r²SCAN+rVV10 relaxation of a slab in our DFT code, 7 runs (60 to 132 atoms): 46 to 406 s each on 16 vCPUs (AMD EPYC, Intel Xeon).", "r²SCAN+rVV10 single point of a slab in our DFT code, 7 runs (60 to 132 atoms): 41 to 287 s each on 16 vCPUs (AMD EPYC)."]}